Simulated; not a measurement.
{"series": "Pairs of F on a site of C with a defect on a site of C in 4H-SiC, at the charge +1", "what_changes": "the partner", "about": "These values are gathered from the members' own records, and the series may have further members that aren't given here. A pair of members is compared in the methods that have both. The methods disagree on it if two put it in opposite orders, each by more than any stated margin, and it's otherwise too close to tell if one is within that margin. Signs are counted likewise. A percentage is null where the mean size is within the margin. Agreement between methods doesn't show that they're right.", "quantities": [{"quantity": "the relaxation volume with the Fermi level tied to the conduction band's edge, in Å³", "methods_and_checks": ["Plane-wave PAW DFT, from supercells' stresses, with each method on its own lattice. Against measurements, and as a share of their mean size, HSE06 missed the volumes of 12 dopants in Si, Ge, GaAs and diamond by 20% on average, the pressure shifts of 16 levels in Si, Ge, GaAs and InP by 19%, and the traceless dipoles of 6 defects in Si and diamond by 26%, with every clear sign right. Most of those levels' shifts are largely the band's own. No other host was checked, and so no oxide or nitride."], "members": [{"member": "P on a site of C", "HSE06": 16.9, "DD-r²SCAN": 17.2, "r²SCAN": 17.5}, {"member": "Si on a site of C", "HSE06": 18.6, "DD-r²SCAN": 18.9, "r²SCAN": 19.2}, {"member": "a vacancy of C", "HSE06": 3.1, "DD-r²SCAN": 3.6, "r²SCAN": 3.9}], "agreement": {"margin": 0.7, "all methods": {"on_each_member's_sign": {"agree": 3, "disagree": 0}, "on_each_pair's_order": {"agree": 3, "disagree": 0}}, "DD-r²SCAN against HSE06": {"on_each_member's_sign": {"agree": 3, "disagree": 0}, "on_each_pair's_order": {"agree": 3, "disagree": 0}, "mean_difference": 0.367, "mean_absolute_difference_as_percent_of_the_mean_size": 2.8, "mean_absolute_difference_in_changes_between_members_as_percent_of_their_mean_size": 1.3}, "r²SCAN against HSE06": {"on_each_member's_sign": {"agree": 3, "disagree": 0}, "on_each_pair's_order": {"agree": 3, "disagree": 0}, "mean_difference": 0.667, "mean_absolute_difference_as_percent_of_the_mean_size": 5.2, "mean_absolute_difference_in_changes_between_members_as_percent_of_their_mean_size": 1.3}}}]}